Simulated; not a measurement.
{"reaction": "ScHBr2 + H2 → ScH2Br + HBr", "what": "Hydrogenolysis in the gas: one H of H2 takes the place of Br on Sc, and that leaves with the other.", "about": "One reaction of two uncharged molecules in the gas. The first is a precursor for atomic layer or chemical vapour deposition, a fragment of one or the product of its earlier exchanges, and the other a co-reactant, etchant, by-product or radical that it may meet. Such reactions run where doses overlap, and are only analogues of those on a surface. The reaction was listed by rule, so the same pair may react faster in another way, and its molecules may never have been made. Each is taken as a monomer, though some, such as BH3 and many of Al's, dimerise. Formulas show which atoms are joined, and no multiple bonds.", "method": {"program": "PySCF 2.15.1, in Gaussian basis sets with density fitting. Elements beyond Kr have scalar-relativistic core potentials, and lighter ones no relativity.", "search": "The learned potential OrbMol-v2 searched each molecule's shapes, conformers and spins. It sought the path from random guesses with the bonds half made, and by drawing the free molecules together, and followed each saddle down on both sides. Isomers of one complex are taken to interconvert freely.", "structures": "The lowest few forms of each molecule and the lowest path's saddles were relaxed in ωB97X-D3(BJ), in def2-TZVP with def2-SVP on C and H. So were that path's intermediates, and the reactants' complex and the deepest one where the potential binds them by over 34 kJ/mol, in one whole spin. That functional also gave the harmonic vibrations (by finite differences), the dipoles, the Mayer bond orders and the Hirshfeld charges, whose free atoms are spherical, spin-restricted Hartree–Fock ones.", "energies": "Single points on those structures in def2-TZVPD, with no counterpoise correction. ωB97M-V is the main method, and each molecule has the spin that is lowest in it. Open shells are unrestricted, and so is a singlet saddle, pair's complex or molecule with a partly filled d shell, where ωB97X-D3(BJ) finds that lower. Those states were tested for stability only in that functional, from which the others start. The d⁰ molecules of Cr, Ru and Os were tested too, unless a doubt says otherwise, but are taken as open shells only where all four functionals prefer that by 8 kJ/mol or more, since exact exchange favours it. Other singlet molecules are restricted and untested. r²SCAN has no exact exchange, and usually puts barriers too low. Spin–orbit coupling is left out, but for the levels of free O, OH and halogen atoms, which are from separate first-order PBE0 runs in our DFT code.", "CCSD(T)": "On restricted Hartree–Fock orbitals with a frozen core, in def2-TZVPP, plus MP2's change on going to def2-QZVPP. It isn't extrapolated to a complete basis. Transition metals' outer s and p shells, and the d shells of Ga to Br and In to I, are correlated in these valence bases with no counterpoise correction, which overbinds their saddles and complexes (by up to 26 kJ/mol, or 39%, in a few tests in MP2).", "thermal_terms": "Ideal gases at 1 bar, of rigid rotors with unscaled harmonic vibrations, each in one conformer. The entropy of modes under about 100 cm⁻¹ is damped by Grimme's formula. All the methods share these terms.", "rates": "Transition-state theory from the free reactants over each saddle, with Eckart's tunnelling. That is in series with their meeting, as hard spheres 5 Å across, and with the products' parting, by detailed balance with such a meeting (or for a single product, with its falling apart at kT/h). They're forward rates, in the limit of high pressure, with any complex in a steady state. An error of 10 kJ/mol changes one eightfold at 300 °C. The shared entropies' error can be tenfold too, and isn't in the spread."}, "known_errors": ["Against measurements on small molecules, ωB97M-V missed three of our five marks. Its reaction enthalpies are off by 7 kJ/mol on average (8%) in 27 cases with no transition metal, which passed, and by 20 (24%) in 14 with one, which missed. Its 16 rates of abstraction are off threefold on average, which passed. Its 12 other rates are off twentyfold, and their changes between like cases by 106%, which missed. The worst are its only two of transition metals: Ti(NMe2)4 with NH3 is ten million times too slow, for no known reason, and Fe(CO)4 with H2, which changes spin, 20,000 times too fast. Its 20 activation energies are off by 7 kJ/mol (42%), which missed. In that order CCSD(T), which lacks that Ti case, is off by 6%, 16%, elevenfold, eightfold and 21%. Four more cases have no calculated rate. Nearly all the rates are of silanes and germanes, and none is of Mo, W, Ru, Rh or Ir, nor of an exchange between centres, a silylation, an addition to an oxo or a transfer of O.", "In 47 random cases with a rate, most of them small, a separate search from other random starts gave one over ten times higher in 1 (2%), by 300,000 times, and over ten times lower in 2.", "DFT refines only the potential's lowest saddle for a stage, unless that fails. "], "molecules": {"ScHBr2": {"spin": "singlet", "reacting_bonds": ["Sc–Br 2.43 Å, order 1.06"], "charges_e": ["Sc +0.65"], "dipole_D": 0.44, "symmetry_number": 2}, "H2": {"spin": "singlet", "reacting_bonds": ["H–H 0.76 Å, order 1.00"], "dipole_D": 0.0, "symmetry_number": 2}, "ScH2Br": {"spin": "singlet", "reacting_bonds": ["Sc–H 1.80 Å, order 0.96"], "charges_e": ["Sc +0.69"], "dipole_D": 0.9, "symmetry_number": 2}, "HBr": {"spin": "singlet", "reacting_bonds": ["H–Br 1.42 Å, order 0.99"], "dipole_D": 0.95, "symmetry_number": 1}}, "reaction_enthalpy_at_298_K_kJ_mol": {"ωB97M-V": 210.4, "PW6B95-D3(BJ)": 220.3, "PBE0-D3(BJ)": 217.1, "r²SCAN-D4": 227.4, "CCSD(T)": 221.8, "range": "17.0 kJ/mol, 8% of their mean size", "signs": "agree"}, "of_which_zero_point_kJ_mol": -0.5, "reaction_entropy_at_298_K_J_mol_K": 23.8, "ωB97M-V_reaction_free_energy_at_1_bar_kJ_mol": {"100 °C": 201.2, "200 °C": 198.6, "300 °C": 196.0, "400 °C": 193.5}, "paths": [{"whole_spin": "singlet", "tries": 64, "path": "The lowest found. A lower one may exist.", "stages": [{"no_barrier": "On the potential the free products can fall together into the reactants' complex with no barrier. ωB97X-D3(BJ) single points at 24 places on that approach, from +0 to -259 kJ/mol over those molecules in their lowest spins, show none over 4 kJ/mol, though one between two of them wouldn't show, and that functional and basis tend to bind more than ωB97M-V does."}], "lowest_complexes_found": [{"what": "the products' complex", "enthalpy_over_the_free_reactants_at_298_K_kJ_mol": {"ωB97M-V": 160.2, "PW6B95-D3(BJ)": 168.8, "PBE0-D3(BJ)": 162.9, "r²SCAN-D4": 171.9, "range": "11.7 kJ/mol, 7% of their mean size", "signs": "agree"}, "entropy_at_298_K_J_mol_K": -93.6, "parting": ["Sc–Br 2.78 Å, order 0.35", "H–H 4.01 Å, order 0.00"], "forming": ["Sc–H 1.80 Å, order 0.96", "H–Br 1.44 Å, order 0.90"], "charge_on_the_first_reactants_atoms_e": 0.1}]}], "rates": {"no_saddle": "The methods enter only by the reaction's free energy, so their agreement says nothing of the rate's error.", "°C": [100, 200, 300, 400], "log10_rate_constant_cm3_per_molecule_and_s": {"ωB97M-V": [-37.7, -31.4, -27.3, -24.4], "PW6B95-D3(BJ)": [-39.1, -32.5, -28.2, -25.2], "PBE0-D3(BJ)": [-38.6, -32.1, -27.9, -24.9], "r²SCAN-D4": [-40.1, -33.3, -28.8, -25.7], "CCSD(T)": [-39.3, -32.6, -28.3, -25.3], "range": [2.4, 1.9, 1.5, 1.3]}, "ωB97M-V_log10_chance_per_collision": [-28.9, -22.6, -18.6, -15.7], "ωB97M-V_limited_at_300_°C_by": "the products' parting, so this is only a ceiling, and the need to line up can make the real rate far lower"}, "run_times": ["search over shapes, conformers and spins, with the learned potential OrbMol-v2, 4 runs (2 to 4 atoms): 11 to 14 s each on 4 vCPUs (AMD EPYC, Intel Xeon).", "ωB97X-D3(BJ) relaxations and vibrations, and single points in four functionals, in PySCF, 4 runs (2 to 4 atoms): 8 to 103 s each on 4 vCPUs (AMD EPYC).", "search for a reaction's path, with the learned potential OrbMol-v2 (6 atoms): 129 s on 16 vCPUs (AMD EPYC).", "ωB97X-D3(BJ) single points along a path, in PySCF (6 atoms): 130 s on 8 vCPUs (AMD EPYC).", "ωB97X-D3(BJ) relaxation of a complex, its vibrations, and single points in four functionals, in PySCF (6 atoms): 173 s on 8 vCPUs (AMD EPYC).", "CCSD(T) in a triple-zeta basis, and MP2 in that and a quadruple-zeta one, in PySCF (4 atoms): 116 s on 8 vCPUs (AMD EPYC).", "CCSD(T) in a triple-zeta basis, and MP2 in that and a quadruple-zeta one, in PySCF, 3 runs (2 to 4 atoms): 4 to 62 s each on 4 vCPUs (AMD EPYC)."]}